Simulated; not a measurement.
{"formula": "Ra2I3Br", "space_group": "C2/m", "property": "orbital make-up of the electronic states", "method": {"name": "r²SCAN+rVV10, with Löwdin's projections of the states", "program": "our DFT code", "known_error": "In our tests on 61 crystals, our DFT code and VASP agreed within 0.05 eV on a centre and 1 point on a share nine times in ten, but another choice of orbitals often changes a share by 10 to 60% of itself, and typically moves a centre by 0.1 eV, or by 0.3 for an early metal's d and 0.7 for a metal's p."}, "notes": ["Our DFT code projects the states on free atoms' orbitals, made orthogonal by Löwdin's method, and our own script averages over energy, so counts and shares are approximate.", "A shell's centre is the mean energy of the middle 80% of its filled states, over all its element's atoms, and its marks are the means around their 10% and 90% points. Its count includes its share of the bonds, so a formally empty shell has one too.", "Energies are from the valence-band top, and states are counted down to −17 eV. A shell may have gaps between its marks, so its centre is a mean and needn't be a level. Weight in a distant band can pull a mark far out, and the centre too.", "The shares of the highest filled and the lowest empty state are means over any states that are degenerate with them. Those within 0.3 eV can differ, since a flatter band nearby can outweigh that state.", "The rest of the states lies in shells that aren't named, such as most elements' outer s, or in no orbital, as between the atoms. At the lowest empty state it is so large that the named shells are a poor description. Most metals' empty p shells aren't projected on, so their neighbours' counts and shares take in part of that weight.", "The empty d shell of Ra is projected on for the shares, and not for the counts.", "The d shell of Ra is wide enough to take in part of the neighbours' states, so its weight in the filled states can be too high.", "These states are calculated without spin–orbit coupling, which would split Br 4p and I 5p.", "The remaining notes are on the crystal's structure and ground state.", "Nearly all the compounds of Ra from which the hull is built are copies of like elements' compounds, so a missing competing phase is likelier than usual.", "The gap of a halide in r²SCAN+rVV10 is typically 25 to 35% too narrow, by our tests.", "With spin–orbit coupling a gap in r²SCAN+rVV10 is usually too narrow, so it needn't be nearer the real one than the gap without."], "caution": "The crystal's structure or ground state is in some doubt; see the notes after the results.", "values": {"filled_shells": {"I 5p": {"electrons_per_atom": 5.8, "centre_eV": -1.0, "lower_mark_eV": -1.9, "upper_mark_eV": -0.2}, "Br 4p": {"electrons_per_atom": 5.8, "centre_eV": -1.58, "lower_mark_eV": -2.1, "upper_mark_eV": -0.7}}, "shares_within_0.3_eV_of_the_valence_band_top_percent": {"I 5p": 91, "Br 4p": 4, "Ra 6d": 4, "the rest": 1}, "shares_within_0.3_eV_of_the_conduction_band_bottom_percent": {"Ra 6d": 58, "I 5p": 3, "Br 4p": 1, "the rest": 38}, "shares_of_the_highest_filled_state_percent": {"I 5p": 91, "Br 4p": 7, "Ra 6d": 1, "the rest": 1}, "shares_of_the_lowest_empty_state_percent": {"Ra 6d": 2, "the rest": 98}}, "structure": {"cell": {"a": 19.439, "b": 5.852, "c": 10.158, "beta": 100.11}, "sites": [["Ra", "4i", 0.1165, 0, 0.3827], ["Ra", "4i", 0.3755, 0, 0.1327], ["I", "4i", 0.1841, 0, 0.0617], ["I", "4i", 0.3106, 0, 0.4371], ["I", "4i", 0.4395, 0, 0.8112], ["Br", "4i", 0.0628, 0, 0.6849]], "relaxed_in": "r²SCAN+rVV10", "starting_structure": "a guess, made by putting other elements into another crystal's structure, with its cell estimated from like compounds, by learned potentials and a fit to DFT's volumes"}, "ground_state": {"method": "r²SCAN+rVV10", "program": "our DFT code", "energy_above_hull_meV_per_atom": 65, "magnetic_order": "none"}, "notes_on_the_results": {"notes": ["The remaining notes are on the crystal's structure and ground state.", "The crystal's relaxation moved far from the starting structure."]}, "run_times": {"this_property": ["Our DFT code, r²SCAN+rVV10 single point with density of states, 2 runs (12 atoms, 75 k-points, 600-point k-mesh for the density of states): 66 s to 2.1 min each on 16 vCPUs.", "Of these, the runs added for the analysis of the shells (methods run: r²SCAN+rVV10) used 18 vCPU-minutes.", "Of these, the runs added for the analysis of the band edges (methods run: r²SCAN+rVV10) used 33 vCPU-minutes.", "A calculation may also rest on runs that weren't added for it."]}}